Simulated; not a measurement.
{"formula": "BiTa3(PO4)6", "space_group": "R3", "property": "elastic stiffness", "method": {"name": "r²SCAN, from the stresses under strains of about 1% with the atoms relaxed, at 0 K", "program": "dft", "known_error": "In our tests of r²SCAN on semiconductors and insulators without moments, the bulk modulus was typically 6% from the measured one (167 crystals), and the shear modulus 4%, mostly too high (57)."}, "notes": ["The constants are the independent ones, in Voigt's notation, with x along a and y in the plane of a and b.", "The first three moduli are a polycrystal's, as Hill's means of Reuss's and Voigt's bounds, and they give the sound speeds and the Debye temperature. The hydrostatic bulk modulus is a single crystal's, in the limit of zero pressure. The minimum conductivity is Cahill's estimate of what vibrations alone would carry in the same solid fully disordered, at high temperature, and isn't the crystal's.", "An elastically stable crystal can still have unstable vibrations.", "The values leave out spin–orbit coupling.", "The remaining notes are on the crystal's structure and ground state.", "With spin–orbit coupling a gap in r²SCAN is usually too narrow, so it needn't be nearer the real one than the gap without."], "structure": {"cell": {"a": 8.741, "c": 22.483}, "sites": [["Bi", "3a", 0, 0, 0.0001], ["Ta", "3a", 0, 0, 0.2223], ["Ta", "3a", 0, 0, 0.5051], ["Ta", "3a", 0, 0, 0.7221], ["P", "9b", 0.0451, 0.6669, 0.7816], ["P", "9b", 0.0772, 0.3852, 0.2802], ["O", "9b", 0.0201, 0.1874, 0.2745], ["O", "9b", 0.0241, 0.82, 0.4611], ["O", "9b", 0.0597, 0.8491, 0.77], ["O", "9b", 0.0676, 0.834, 0.0629], ["O", "9b", 0.1586, 0.4093, 0.6146], ["O", "9b", 0.158, 0.6873, 0.8374], ["O", "9b", 0.1905, 0.4702, 0.2248], ["O", "9b", 0.1951, 0.4597, 0.3361]], "relaxed_in": "r²SCAN", "starting_structure": "a guess, made by putting other elements into another crystal's structure, and relaxing or resizing it with learned potentials"}, "values": {"bulk_modulus_GPa": 58.1, "shear_modulus_GPa": 35.1, "young_modulus_GPa": 87.6, "poisson_ratio": 0.25, "elastically_stable": true, "elastic_constants_GPa": {"C11": 108, "C12": 30.0, "C13": 43.6, "C33": 75.0, "C44": 48.8, "C14": -16.2, "C15": -1.3}, "density_g_per_cm3": 4.43, "hydrostatic_bulk_modulus_GPa": 57.7, "bulk_modulus_bounds_GPa": [57.7, 58.4], "shear_modulus_bounds_GPa": [31.2, 39.0], "universal_anisotropy_index": 1.3, "bulk_over_shear_modulus": 1.66, "young_moduli_along_x_y_z_GPa": [76.2, 76.2, 47.5], "linear_compressibilities_along_x_y_z_per_TPa": [4.78, 4.78, 7.78], "longitudinal_sound_speed_km_per_s": 4.87, "transverse_sound_speed_km_per_s": 2.82, "mean_sound_speed_km_per_s": 3.13, "debye_temperature_K": 381, "minimum_lattice_thermal_conductivity_W_per_m_K": 0.98}, "ground_state": {"method": "r²SCAN", "program": "dft", "energy_above_hull_meV_per_atom": 0, "magnetic_order": "none"}, "notes_on_the_results": {"notes": ["The remaining notes are on the crystal's structure and ground state.", "Without spin–orbit coupling, a wide gap in r²SCAN of an oxide of Bi is typically within about 10% of the measured edge of absorption."]}, "run_times": {"this_property": ["r²SCAN relaxation in a fixed cell for the elastic constants, 5 runs (34 atoms, 50 k-points): from 19 s (4 steps) to 1.8 min (7 steps) on 16 vCPUs (AMD EPYC), summing to 5.8 min."]}}